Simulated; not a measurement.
{"formula": "Rb3PbIn3O8", "space_group": "R-3m", "property": "band gap", "method": {"name": "HSE06, without phonons or spin–orbit coupling, but for the values that name the coupling", "program": "dft", "known_error": "In our tests on 31 oxides and halides of Zn, Cd, Ga, In, Ge, Sn or Sb, HSE06's gap was nearly always narrower than the measured one, by 0.55 eV on average."}, "notes": ["The change that spin–orbit coupling makes to the gap is from HSE06 made self-consistent with it.", "Coordinates of k are in the reciprocal axes of the conventional cell."], "values": {"band_gap_eV": 3.04, "gap_type": "indirect", "valence_top_at": "zone-boundary point k = (0, 0, 1.5)", "conduction_bottom_at": "Γ", "least_direct_gap_eV": 3.08, "least_direct_gap_at": "Γ", "band_gap_with_spin_orbit_eV": 3.05, "gap_type_with_spin_orbit": "indirect, but nearly direct", "least_direct_gap_with_spin_orbit_eV": 3.07}, "structure": {"cell": {"a": 6.637, "c": 19.614}, "sites": [["Rb", "9d", 0.5, 0, 0.5], ["In", "9e", 0.5, 0, 0], ["Pb", "3a", 0, 0, 0], ["O", "6c", 0, 0, 0.2771], ["O", "18h", 0.1653, 0.8347, 0.0571]], "relaxed_in": "r²SCAN", "starting_structure": "a guess, made by putting other elements into a known structure and scaling its cell"}, "ground_state": {"method": "r²SCAN", "program": "dft", "energy_above_hull_meV_per_atom": 2, "band_gap_eV": 2.16, "band_gap_with_spin_orbit_eV": 2.17, "magnetic_order": "none"}, "run_times": {"this_property": ["HSE06 single point with band energies, 2 runs (15 atoms): 13 s (16 k-points, bands at 1 k-point) and 36 s (50 k-points, bands at 2 k-points) on 16 vCPUs (Intel Xeon).", "HSE06+SOC single point with band energies (15 atoms, 16 k-points, bands at 1 k-point): 1.9 min on 16 vCPUs (Intel Xeon).", "Together these used 43 vCPU-minutes."]}}